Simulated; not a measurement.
{"material": "Pm-3m TbHg(110) on P-3m1 Mg₃Nb₆O₁₁(11-20)", "family": "metals on semiconductors and insulators", "design": {"substrate": "Mg3Nb6O11", "film": "TbHg", "fit": 1}, "method": "One abrupt interface between two stoichiometric slabs in vacuum, at 0 K, with the film strained to the substrate. Indices are on the axes of each space group's standard setting. Each crystal was relaxed beforehand in r²SCAN+rVV10 in VASP. The learned potential PET-MAD ranked its faces and endings, and with D3 chose the arrangement, and but for magnetic metals and some other magnets set the film's thinning and inner displacements and each slab's far face, which DFT holds as they are. r²SCAN+rVV10 in our DFT code (PAW, 480 eV, dipole correction) relaxed up to 6 Å on each side of the interface, and the same atoms of each slab alone, for up to three pairs of endings. The values are those of the pair with the highest work of separation less the cost of its two cuts, which is the potential's less what the bare slabs gain in DFT. Band edges are those of the unstrained bulk crystals in HSE06, plus any spin–orbit shift from r²SCAN in VASP, lined up by the atoms' potentials in each slab's middle, and followed to the interface along any field there.", "check_against_measurements": {"summary": "The barriers were compared with published measurements on 249 pairs, whatever face was measured and with a pair's two barriers related by its measured gap, and were 0.45 eV off for electrons and 0.53 for holes (root mean square), with the largest misses on wide gaps. Their differences between two substrates under one metal beat predicting none, though for electrons only narrowly without the gaps of over 5 eV, but those between two metals on one substrate didn't: they were 0.44 eV off against 0.38, though 70% of those measured at 0.2 eV or more had the right sign. The works were compared with those of 62 pairs, mostly from liquid drops on ceramics or glass and then raised by 28% (the median by which the solid metals' calculated surface energies exceed their liquids' measured surface tensions), and were 0.76 J/m² too high on average, most of all on nitrides, SiC and diamond, and their differences were worse than predicting none (1.04 against 0.54 J/m²). The dipole is unchecked. Where two metals' barriers were calculated to differ by 0.65 eV or more, the measured difference was typically a third of that, so a ranking of metals is the calculation's, and may not hold in real contacts. The 25 electron barriers that were calculated at 0.6 eV or less, with 1.5 eV or more for holes, were 0.5 eV too low on average. About a fifth of the library was added after this comparison: most of its magnets, ordered alloys and semimetals, every crystal of over 24 atoms, and those with Pr, Nd or a noble gas. Eleven electron barriers with those metals, seven of them Cr's, were then 0.77 eV off, or 0.43 without Cr on BN, which was 2.2 eV too low. Three more were stopped unfinished.", "properties": {"electron barrier": {"bar": "missed, with an error in a change of substrate of 0.63 eV, against a bar of 0.40 and 1.31 for predicting no change", "least_change_taken_as_resolved": "0.65 eV"}, "hole barrier": {"bar": "missed, with an error in a change of substrate of 0.80 eV, against a bar of 0.40 and 1.71 for predicting no change", "least_change_taken_as_resolved": "0.8 eV"}}, "failed": {"a barrier's change between two metals on one substrate": "an error of 0.44 eV, against a bar of 0.40 and 0.38 for predicting no change", "work of separation": "an error in a change of 1.04 J/m², against a bar of 0.45 and 0.54 for predicting no change"}}, "known_limit": "Against measurements of liquid metals on crystals with a gap, this method's works of separation did worse than predicting no change. They are those of ideal, clean faces, and can be many times the measured ones, above all on diamond, SiC and nitrides. Where our DFT code holds a lanthanide's 4f shell in the core, it uses pslibrary's PAW files with an added f projector. That projector was set by agreement with VASP, so a repeat in VASP isn't wholly independent.", "warnings": ["The 4f electrons of Tb are held in the core, as for a trivalent atom, by pslibrary's PAW files with an added f projector that was set by agreement with VASP.", "Nothing tests how far the two crystals would react in time, or whether this interface could be grown. Other faces, endings or oxygen contents can give very different values."], "caution": "Some of these results are doubtful; see the notes after them.", "substrate": {"formula": "Mg3Nb6O11", "space_group": "P-3m1", "lattice_lengths_A": [6.031, 6.031, 7.445], "face": "(11-20)", "cells_in_the_ending": 1, "outer_planes_before_relaxing": "Nb₂O₃, Mg₃Nb₂O₅ at 1.5 Å, Nb₄O₆ at 3.0 Å (the cut goes through a plane of Nb₄O₆, and leaves it partly filled, with Nb₂O₃)", "on_the_relaxed_bare_face": "each element's outermost atom lies at a depth of 0.0 Å for O, 0.2 Å for Nb and 1.6 Å for Mg", "hse06_gap_eV": 1.18, "r2scan_rvv10_gap_without_spin_orbit_coupling_eV": 0.48, "spin_orbit_coupling_included": true, "bare_ionisation_energy_eV": 4.09, "bare_electron_affinity_eV": 2.9}, "film": {"formula": "TbHg", "space_group": "Pm-3m", "lattice_lengths_A": [3.695, 3.695, 3.695], "face": "(110)", "cells_in_the_ending": 1, "outer_planes_before_relaxing": "TbHg, TbHg at 2.6 Å", "on_the_relaxed_bare_face": "each element's outermost atom lies at a depth of 0.0 Å for Tb and 0.1 Å for Hg", "note": "The lattice lengths are the unstrained crystal's, and the bare levels the strained film's.", "bare_work_function_eV": 3.74}, "fit": "4 cells of TbHg(110) on 1 of Mg₃Nb₆O₁₁(11-20), with [001] along [0001], in 77.8 Å² and 200 atoms; the film is strained by +0.8% and +0.0% in the plane and −0.2% along its normal", "values": {"electron_barrier_eV": 0.61, "hole_barrier_eV": 0.57, "work_of_separation_J_per_m2": 2.48, "shortest_distance_across_A": 2.13, "interface_dipole_eV": 0.22}, "standard_errors": {}, "definitions": {"electron_barrier_eV": "The substrate's conduction edge less the Fermi level.", "hole_barrier_eV": "The Fermi level less the substrate's valence edge.", "work_of_separation_J_per_m2": "The energy to part the interface into two relaxed slabs, with the film still strained.", "shortest_distance_across_A": "The shortest distance between an atom of the substrate and one of the film.", "interface_dipole_eV": "How far joining raises the film's levels against the substrate's, from where a common vacuum level puts them."}, "search": ["the learned potential PET-MAD, with D3's dispersion, relaxed 32 placings of 2 pairs of endings, and has a work of separation of 2.48 J/m² for this one", "Mg₃Nb₆O₁₁ ends, before relaxing and in one cell of its face, in Nb₂O₃, Mg₃Nb₂O₅ at 1.5 Å, Nb₄O₆ at 3.0 Å (the cut goes through a plane of Nb₄O₆, and leaves it partly filled, with Nb₂O₃)", "TbHg ends, before relaxing and in one cell of its face, in TbHg, TbHg at 2.6 Å", "the potential has no spin, and was given Y in place of Tb"], "other_endings": ["in the same DFT with Mg₃Nb₆O₁₁ ending in Nb₂O₃, Mg₃Nb₂O₅ at 1.6 Å (the cut goes through a plane of Nb₄O₆, and leaves it partly filled, with Nb₂O₃), which ranks 0.67 J/m² behind: electron barrier 0.32 eV, hole barrier 0.86 eV, dipole +0.60 eV and work of separation 1.81 J/m², with a bare ionisation energy of 4.00 eV for Mg₃Nb₆O₁₁ and Tb–O nearest across (its joined cell's furthest atom, of Tb, moved 1.52 Å; less sure, for charge in r²SCAN's own bands, states deep in a bare slab's gap, a rearranged joined cell and a rearranged bare slab)"], "bonding": "shortest distance across 2.13 Å (Tb–O, the film's atom first); contacts within 1.17 times their covalent radii and 0.7 Å of both atoms' shortest: Tb–O 9.0 per nm² at 2.13–2.34 Å, Hg–Nb 5.1 per nm² at 2.85–3.20 Å", "structure": {"cell_A": [[7.445, 0.0, 0.0], [0.0, 10.446, 0.0], [0.0, 0.0, 50.4]], "symbols": "O O O Nb Nb Mg Mg Mg Nb Nb O O O O O Nb Nb O O O O O O Nb Nb Mg Mg Mg Nb Nb O O O O O Nb Nb O O O O O O Nb Nb Mg Mg Mg Nb Nb O O O O O Nb Nb O O O O O O Nb Nb Mg Mg Mg Nb Nb O O O O O Nb Nb O O O O O O Nb Nb Mg Mg Mg Nb Nb O O O O O Nb Nb O O O O O O Nb Nb Mg Mg Mg Nb Nb O O O O O Nb Nb O O O O O O Nb Nb Mg Mg Mg Nb Nb O O O O O Nb Nb O O O O O O Nb Nb Mg Mg Mg Nb Nb O O O O O Nb Nb O O O Tb Hg Tb Hg Tb Hg Tb Hg Tb Hg Tb Hg Tb Hg Tb Hg Tb Hg Tb Hg Tb Hg Tb Hg Tb Hg Tb Hg Tb Hg Tb Hg Tb Hg Tb Hg Tb Hg Tb Hg", "substrate_atoms": 160, "positions_from_the_learned_potential_A": [[3.66, 7.54, 7.02], [1.21, 4.41, 7.31], [6.11, 5.95, 7.25], [4.93, 4.42, 7.33], [2.5, 5.98, 7.26], [7.41, 5.22, 8.66], [7.01, 1.83, 8.92], [0.5, 8.55, 8.9], [2.46, 3.58, 8.62], [4.83, 6.92, 8.48], [1.42, 1.8, 8.65], [6.08, 8.61, 8.73], [3.76, 0.02, 8.81], [6.13, 3.49, 8.64], [1.26, 6.82, 8.63], [2.61, 6.02, 10.02], [4.83, 4.43, 10.01], [6.14, 6.02, 10.02], [1.29, 4.39, 10.07], [3.71, 2.62, 10.17], [3.74, 7.82, 10.12], [1.28, 9.65, 10.25], [6.19, 0.79, 10.27], [4.87, 9.63, 10.17], [2.61, 0.81, 10.15], [0.01, 10.43, 11.69], [6.85, 6.94, 11.64], [0.56, 3.47, 11.7], [2.6, 8.85, 11.66], [4.85, 1.6, 11.66], [1.39, 6.97, 11.62], [6.04, 3.48, 11.63], [3.73, 5.24, 11.64], [6.18, 8.81, 11.68], [1.26, 1.63, 11.66], [2.58, 0.81, 13.05], [4.86, 9.64, 13.05], [6.16, 0.82, 13.06], [1.28, 9.63, 13.06], [3.72, 7.83, 13.16], [3.72, 2.61, 13.16], [1.28, 4.41, 13.26], [6.16, 6.04, 13.26], [4.86, 4.42, 13.27], [2.58, 6.03, 13.27], [0.0, 5.22, 14.67], [6.88, 1.74, 14.67], [0.57, 8.71, 14.67], [2.58, 3.61, 14.67], [4.86, 6.84, 14.67], [1.39, 1.74, 14.67], [6.05, 8.71, 14.67], [3.72, 0.0, 14.67], [6.16, 3.59, 14.67], [1.28, 6.85, 14.67], [2.58, 6.03, 16.07], [4.86, 4.42, 16.07], [6.16, 6.04, 16.08], [1.28, 4.41, 16.08], [3.72, 2.61, 16.18], [3.72, 7.83, 16.18], [1.28, 9.63, 16.27], [6.16, 0.82, 16.27], [4.86, 9.64, 16.29], [2.58, 0.81, 16.29], [0.0, 0.0, 17.68], [6.88, 6.96, 17.68], [0.57, 3.48, 17.68], [2.58, 8.83, 17.68], [4.86, 1.61, 17.68], [1.39, 6.96, 17.68], [6.05, 3.48, 17.68], [3.72, 5.22, 17.68], [6.16, 8.82, 17.68], [1.28, 1.63, 17.68], [2.58, 0.81, 19.08], [4.86, 9.64, 19.08], [6.16, 0.82, 19.1], [1.28, 9.63, 19.1], [3.72, 7.83, 19.19], [3.72, 2.61, 19.19], [1.28, 4.41, 19.29], [6.16, 6.04, 19.29], [4.86, 4.42, 19.3], [2.58, 6.03, 19.3], [0.0, 5.22, 20.7], [6.88, 1.74, 20.7], [0.57, 8.71, 20.7], [2.58, 3.61, 20.7], [4.86, 6.84, 20.7], [1.39, 1.74, 20.7], [6.05, 8.71, 20.7], [3.72, 0.0, 20.7], [6.16, 3.59, 20.7], [1.28, 6.85, 20.7], [2.58, 6.03, 22.1], [4.86, 4.42, 22.1], [6.16, 6.04, 22.11], [1.28, 4.41, 22.11], [3.72, 2.61, 22.21], [3.72, 7.83, 22.21], [1.28, 9.63, 22.3], [6.16, 0.82, 22.3], [4.86, 9.64, 22.32], [2.58, 0.81, 22.32], [0.0, 0.0, 23.71], [6.88, 6.96, 23.71], [0.57, 3.48, 23.71], [2.58, 8.83, 23.71], [4.86, 1.61, 23.71], [1.39, 6.96, 23.71], [6.05, 3.48, 23.71], [3.72, 5.22, 23.71], [6.16, 8.82, 23.71], [1.28, 1.63, 23.71], [2.58, 0.81, 25.11], [4.86, 9.64, 25.11], [6.16, 0.82, 25.13], [1.28, 9.63, 25.13], [3.72, 7.83, 25.22], [3.72, 2.61, 25.22], [1.28, 4.41, 25.32], [6.16, 6.04, 25.32], [4.86, 4.42, 25.33], [2.58, 6.03, 25.33], [7.44, 5.23, 26.75], [6.89, 1.77, 26.69], [0.56, 8.7, 26.73], [2.58, 3.63, 26.73], [4.86, 6.82, 26.74], [1.41, 1.75, 26.72], [6.04, 8.69, 26.72], [3.71, 10.41, 26.72], [6.16, 3.61, 26.76], [1.26, 6.85, 26.72], [2.58, 6.04, 28.13], [4.84, 4.45, 28.2], [6.15, 6.06, 28.21], [1.28, 4.4, 28.17], [3.74, 2.6, 28.16], [3.69, 7.84, 28.26], [1.31, 9.61, 28.32], [6.15, 0.8, 28.23], [4.86, 9.61, 28.32], [2.6, 0.78, 28.31], [0.02, 0.0, 29.6], [6.86, 7.0, 29.85], [0.53, 3.39, 29.69], [2.61, 8.87, 29.85], [4.87, 1.64, 29.66], [1.41, 6.95, 29.82], [6.06, 3.56, 29.86], [3.66, 5.17, 29.69], [6.21, 8.85, 29.68], [1.28, 1.62, 29.64], [2.64, 1.03, 31.1], [4.87, 9.59, 31.13], [6.23, 0.9, 30.96], [1.2, 9.79, 31.3], [3.87, 2.65, 31.18], [2.0, 3.75, 43.35], [3.86, 1.14, 43.38], [2.01, 1.14, 40.76], [3.86, 3.76, 40.79], [2.0, 3.76, 38.17], [3.87, 1.15, 38.17], [1.95, 1.37, 35.48], [4.07, 3.68, 35.16], [2.36, 5.7, 31.32], [4.14, 0.74, 33.51], [2.0, 8.97, 43.35], [3.86, 6.36, 43.38], [2.01, 6.36, 40.76], [3.86, 8.98, 40.79], [2.0, 8.98, 38.17], [3.87, 6.37, 38.17], [2.0, 6.07, 35.38], [3.84, 8.96, 35.73], [2.36, 8.81, 33.07], [4.73, 7.02, 32.48], [5.72, 3.75, 43.35], [0.14, 1.14, 43.38], [5.73, 1.14, 40.76], [0.14, 3.76, 40.79], [5.73, 3.76, 38.17], [0.14, 1.15, 38.17], [5.79, 1.12, 35.83], [7.35, 3.8, 35.59], [5.52, 3.82, 31.98], [1.07, 3.26, 32.93], [5.72, 8.97, 43.35], [0.14, 6.36, 43.38], [5.73, 6.36, 40.76], [0.14, 8.98, 40.79], [5.73, 8.98, 38.17], [0.14, 6.37, 38.17], [5.62, 6.45, 35.45], [0.21, 9.04, 35.44], [7.23, 0.41, 32.77], [0.05, 6.65, 33.05]], "relaxed_positions_A": [[3.66, 7.54, 7.02], [1.21, 4.41, 7.31], [6.11, 5.95, 7.25], [4.93, 4.42, 7.33], [2.5, 5.98, 7.26], [7.41, 5.22, 8.66], [7.01, 1.83, 8.92], [0.5, 8.55, 8.9], [2.46, 3.58, 8.62], [4.83, 6.92, 8.48], [1.42, 1.8, 8.65], [6.08, 8.61, 8.73], [3.76, 0.02, 8.81], [6.13, 3.49, 8.64], [1.26, 6.82, 8.63], [2.61, 6.02, 10.02], [4.83, 4.43, 10.01], [6.14, 6.02, 10.02], [1.29, 4.39, 10.07], [3.71, 2.62, 10.17], [3.74, 7.82, 10.12], [1.28, 9.65, 10.25], [6.19, 0.79, 10.27], [4.87, 9.63, 10.17], [2.61, 0.81, 10.15], [0.01, 10.43, 11.69], [6.85, 6.94, 11.64], [0.56, 3.47, 11.7], [2.6, 8.85, 11.66], [4.85, 1.6, 11.66], [1.39, 6.97, 11.62], [6.04, 3.48, 11.63], [3.73, 5.24, 11.64], [6.18, 8.81, 11.68], [1.26, 1.63, 11.66], [2.58, 0.81, 13.05], [4.86, 9.64, 13.05], [6.16, 0.82, 13.06], [1.28, 9.63, 13.06], [3.72, 7.83, 13.16], [3.72, 2.61, 13.16], [1.28, 4.41, 13.26], [6.16, 6.04, 13.26], [4.86, 4.42, 13.27], [2.58, 6.03, 13.27], [0.0, 5.22, 14.67], [6.88, 1.74, 14.67], [0.57, 8.71, 14.67], [2.58, 3.61, 14.67], [4.86, 6.84, 14.67], [1.39, 1.74, 14.67], [6.05, 8.71, 14.67], [3.72, 0.0, 14.67], [6.16, 3.59, 14.67], [1.28, 6.85, 14.67], [2.58, 6.03, 16.07], [4.86, 4.42, 16.07], [6.16, 6.04, 16.08], [1.28, 4.41, 16.08], [3.72, 2.61, 16.18], [3.72, 7.83, 16.18], [1.28, 9.63, 16.27], [6.16, 0.82, 16.27], [4.86, 9.64, 16.29], [2.58, 0.81, 16.29], [0.0, 0.0, 17.68], [6.88, 6.96, 17.68], [0.57, 3.48, 17.68], [2.58, 8.83, 17.68], [4.86, 1.61, 17.68], [1.39, 6.96, 17.68], [6.05, 3.48, 17.68], [3.72, 5.22, 17.68], [6.16, 8.82, 17.68], [1.28, 1.63, 17.68], [2.58, 0.81, 19.08], [4.86, 9.64, 19.08], [6.16, 0.82, 19.1], [1.28, 9.63, 19.1], [3.72, 7.83, 19.19], [3.72, 2.61, 19.19], [1.28, 4.41, 19.29], [6.16, 6.04, 19.29], [4.86, 4.42, 19.3], [2.58, 6.03, 19.3], [0.0, 5.22, 20.7], [6.88, 1.74, 20.7], [0.57, 8.71, 20.7], [2.58, 3.61, 20.7], [4.86, 6.84, 20.7], [1.39, 1.74, 20.7], [6.05, 8.71, 20.7], [3.72, 0.0, 20.7], [6.16, 3.59, 20.7], [1.28, 6.85, 20.7], [2.58, 6.03, 22.1], [4.86, 4.42, 22.1], [6.16, 6.04, 22.11], [1.28, 4.41, 22.11], [3.72, 2.61, 22.21], [3.72, 7.83, 22.21], [1.28, 9.63, 22.3], [6.16, 0.82, 22.3], [4.86, 9.64, 22.32], [2.58, 0.81, 22.32], [0.0, 0.0, 23.71], [6.88, 6.96, 23.71], [0.57, 3.48, 23.71], [2.58, 8.83, 23.71], [4.86, 1.61, 23.71], [1.39, 6.96, 23.71], [6.05, 3.48, 23.71], [3.72, 5.22, 23.71], [6.16, 8.82, 23.71], [1.28, 1.63, 23.71], [2.58, 0.81, 25.11], [4.86, 9.64, 25.11], [6.16, 0.82, 25.13], [1.28, 9.63, 25.13], [3.72, 7.83, 25.22], [3.72, 2.61, 25.22], [1.28, 4.41, 25.32], [6.16, 6.04, 25.32], [4.86, 4.42, 25.33], [2.58, 6.03, 25.33], [7.44, 5.23, 26.74], [6.88, 1.75, 26.7], [0.57, 8.7, 26.73], [2.58, 3.62, 26.73], [4.86, 6.84, 26.74], [1.4, 1.74, 26.73], [6.04, 8.71, 26.73], [3.71, 10.41, 26.72], [6.17, 3.6, 26.75], [1.27, 6.85, 26.72], [2.6, 6.05, 28.14], [4.85, 4.44, 28.18], [6.16, 6.05, 28.19], [1.28, 4.41, 28.16], [3.73, 2.6, 28.18], [3.7, 7.83, 28.27], [1.28, 9.6, 28.35], [6.14, 0.79, 28.26], [4.86, 9.62, 28.34], [2.59, 0.77, 28.32], [-0.01, -0.01, 29.62], [6.89, 6.99, 29.81], [0.49, 3.37, 29.63], [2.6, 8.87, 29.84], [4.83, 1.63, 29.69], [1.44, 6.94, 29.87], [6.03, 3.51, 29.87], [3.71, 5.19, 29.66], [6.19, 8.83, 29.72], [1.26, 1.61, 29.62], [2.6, 1.04, 31.1], [4.83, 9.59, 31.14], [6.2, 0.89, 30.98], [1.19, 9.79, 31.3], [3.79, 2.7, 31.15], [2.08, 3.83, 43.36], [3.94, 1.22, 43.38], [2.08, 1.22, 40.77], [3.94, 3.84, 40.8], [2.08, 3.84, 38.17], [3.94, 1.23, 38.17], [1.95, 1.45, 35.48], [4.07, 3.71, 35.11], [2.4, 5.58, 31.31], [4.11, 0.76, 33.5], [2.08, 9.06, 43.36], [3.94, 6.45, 43.38], [2.08, 6.45, 40.77], [3.94, 9.06, 40.8], [2.08, 9.07, 38.17], [3.94, 6.46, 38.17], [2.08, 6.1, 35.31], [3.87, 9.04, 35.7], [2.29, 8.75, 33.09], [4.69, 7.0, 32.57], [5.8, 3.83, 43.36], [0.21, 1.22, 43.38], [5.81, 1.22, 40.77], [0.22, 3.84, 40.8], [5.8, 3.84, 38.17], [0.22, 1.23, 38.17], [5.8, 1.18, 35.81], [7.35, 3.91, 35.5], [5.52, 3.74, 32.02], [1.04, 3.18, 32.9], [5.8, 9.06, 43.36], [0.21, 6.45, 43.38], [5.81, 6.45, 40.77], [0.22, 9.06, 40.8], [5.8, 9.07, 38.17], [0.22, 6.46, 38.17], [5.69, 6.57, 35.46], [0.25, 9.07, 35.48], [7.22, 0.35, 32.77], [0.06, 6.48, 33.02]], "largest_force_eV_per_A": 0.058}, "notes_on_the_results": {"warnings": ["Alone, the slab of Mg₃Nb₆O₁₁ has states deep in its gap, as a face that isn't fully reconstructed does. Its bare levels, the dipole and the work may therefore be far from a real surface's, and so may the line-up where the crystals hardly bond.", "The joined cell has rearranged, moving an atom of Tb in TbHg by 2.4 Å, and another search could end elsewhere.", "The crystals have begun to react or mix, and the values include that. These atoms have lost at least half of their shortest bonds to their own crystal, and are bonded to the other: 2 Tb of TbHg (from Hg to O)."]}, "run_times": ["structure search with the learned potential PET-MAD and D3 (200 atoms): 522 s on 16 vCPUs (AMD EPYC).", "r²SCAN+rVV10 potentials and edges of a bulk crystal in our DFT code (20 atoms): 6 s on 16 vCPUs (AMD EPYC).", "HSE06 band edges of a bulk crystal in our DFT code (20 atoms): 12 s on 16 vCPUs (AMD EPYC).", "r²SCAN+rVV10 relaxation of a slab in our DFT code, 5 runs (40 to 200 atoms): 145 to 1,237 s each on 16 vCPUs (AMD EPYC, Intel Xeon).", "r²SCAN+rVV10 single point of a slab in our DFT code, 2 runs (200 atoms): 447 to 596 s each on 60 vCPUs (Intel Xeon).", "r²SCAN+rVV10 single point of a slab in our DFT code, 3 runs (40 to 160 atoms): 131 to 327 s each on 16 vCPUs (AMD EPYC, Intel Xeon)."]}